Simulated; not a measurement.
{"material": "P6₃/mmc Ti₃AlC₂(0001) on Pn-3m Cu₂O(111)", "family": "metals on semiconductors and insulators", "design": {"substrate": "Cu2O", "film": "Ti3AlC2", "fit": 1}, "method": "One abrupt interface between two stoichiometric slabs in vacuum, at 0 K, with the film strained to the substrate. Indices are on the axes of each space group's standard setting. Each crystal was relaxed beforehand in r²SCAN+rVV10 in VASP. The learned potential PET-MAD ranked its faces and endings, and with D3 chose the arrangement, and but for magnetic metals and some other magnets set the film's thinning and inner displacements and each slab's far face, which DFT holds as they are. r²SCAN+rVV10 in our DFT code (PAW, 480 eV, dipole correction) relaxed up to 6 Å on each side of the interface, and the same atoms of each slab alone, for up to three pairs of endings. The values are those of the pair with the highest work of separation less the cost of its two cuts, which is the potential's less what the bare slabs gain in DFT. Band edges are those of the unstrained bulk crystals in HSE06, plus any spin–orbit shift from r²SCAN in VASP, lined up by the atoms' potentials in each slab's middle, and followed to the interface along any field there.", "check_against_measurements": {"summary": "The barriers were compared with published measurements on 249 pairs, whatever face was measured and with a pair's two barriers related by its measured gap, and were 0.45 eV off for electrons and 0.53 for holes (root mean square), with the largest misses on wide gaps. Their differences between two substrates under one metal beat predicting none, though for electrons only narrowly without the gaps of over 5 eV, but those between two metals on one substrate didn't: they were 0.44 eV off against 0.38, though 70% of those measured at 0.2 eV or more had the right sign. The works were compared with those of 62 pairs, mostly from liquid drops on ceramics or glass and then raised by 28% (the median by which the solid metals' calculated surface energies exceed their liquids' measured surface tensions), and were 0.76 J/m² too high on average, most of all on nitrides, SiC and diamond, and their differences were worse than predicting none (1.04 against 0.54 J/m²). The dipole is unchecked. Where two metals' barriers were calculated to differ by 0.65 eV or more, the measured difference was typically a third of that, so a ranking of metals is the calculation's, and may not hold in real contacts. The 25 electron barriers that were calculated at 0.6 eV or less, with 1.5 eV or more for holes, were 0.5 eV too low on average. About a fifth of the library was added after this comparison: most of its magnets, ordered alloys and semimetals, every crystal of over 24 atoms, and those with Pr, Nd or a noble gas. Eleven electron barriers with those metals, seven of them Cr's, were then 0.77 eV off, or 0.43 without Cr on BN, which was 2.2 eV too low. Three more were stopped unfinished.", "properties": {"electron barrier": {"bar": "missed, with an error in a change of substrate of 0.63 eV, against a bar of 0.40 and 1.31 for predicting no change", "least_change_taken_as_resolved": "0.65 eV"}, "hole barrier": {"bar": "missed, with an error in a change of substrate of 0.80 eV, against a bar of 0.40 and 1.71 for predicting no change", "least_change_taken_as_resolved": "0.8 eV"}}, "failed": {"a barrier's change between two metals on one substrate": "an error of 0.44 eV, against a bar of 0.40 and 0.38 for predicting no change", "work of separation": "an error in a change of 1.04 J/m², against a bar of 0.45 and 0.54 for predicting no change"}}, "known_limit": "Against measurements of liquid metals on crystals with a gap, this method's works of separation did worse than predicting no change. They are those of ideal, clean faces, and can be many times the measured ones, above all on diamond, SiC and nitrides.", "warnings": ["Nothing tests how far the two crystals would react in time, or whether this interface could be grown. Other faces, endings or oxygen contents can give very different values."], "caution": "Some of these results are doubtful; see the notes after them.", "substrate": {"formula": "Cu2O", "space_group": "Pn-3m", "lattice_lengths_A": [4.24, 4.24, 4.24], "face": "(111)", "cells_in_the_ending": 1, "outer_planes_before_relaxing": "O, Cu₄ at 0.6 Å, O at 1.2 Å, O at 2.4 Å", "on_the_relaxed_bare_face": "each element's outermost atom lies at a depth of 0.0 Å for O and 0.6 Å for Cu", "hse06_gap_eV": 1.95, "r2scan_rvv10_gap_without_spin_orbit_coupling_eV": 0.79, "spin_orbit_coupling_included": true, "bare_ionisation_energy_eV": 5.74, "bare_electron_affinity_eV": 3.78}, "film": {"formula": "Ti3AlC2", "space_group": "P6_3/mmc", "lattice_lengths_A": [3.067, 3.067, 18.604], "face": "(0001)", "cells_in_the_ending": 1, "outer_planes_before_relaxing": "Ti, C at 1.1 Å, Ti at 2.4 Å", "on_the_relaxed_bare_face": "each element's outermost atom lies at a depth of 0.0 Å for Ti, 1.1 Å for C and 7.1 Å for Al", "note": "The lattice lengths are the unstrained crystal's, and the bare levels the strained film's.", "bare_work_function_eV": 4.86}, "fit": "4 cells of Ti₃AlC₂(0001) on 1 of Cu₂O(111), with [2-1-10] along [10-1], in 31.1 Å² and 102 atoms; the film is strained by −2.2% and −2.2% in the plane and +1.3% along its normal", "values": {"electron_barrier_eV": 0.83, "hole_barrier_eV": 1.12, "work_of_separation_J_per_m2": 5.52, "shortest_distance_across_A": 2.0, "interface_dipole_eV": 0.24}, "standard_errors": {}, "definitions": {"electron_barrier_eV": "The substrate's conduction edge less the Fermi level.", "hole_barrier_eV": "The Fermi level less the substrate's valence edge.", "work_of_separation_J_per_m2": "The energy to part the interface into two relaxed slabs, with the film still strained.", "shortest_distance_across_A": "The shortest distance between an atom of the substrate and one of the film.", "interface_dipole_eV": "How far joining raises the film's levels against the substrate's, from where a common vacuum level puts them."}, "search": ["the learned potential PET-MAD, with D3's dispersion, relaxed 32 placings of 2 pairs of endings, and has a work of separation of 5.96 J/m² for this one", "Cu₂O ends, before relaxing and in one cell of its face, in O, Cu₄ at 0.6 Å, O at 1.2 Å, O at 2.4 Å", "Ti₃AlC₂ ends, before relaxing and in one cell of its face, in Ti, C at 1.1 Å, Ti at 2.4 Å"], "other_endings": [], "bonding": "shortest distance across 2.00 Å (Ti–O, the film's atom first); contacts within 1.17 times their covalent radii and 0.7 Å of both atoms' shortest: Ti–O 19.3 per nm² at 2.00–2.12 Å, Ti–Cu 6.4 per nm² at 2.58–2.68 Å", "structure": {"cell_A": [[5.996, 0.0, 0.0], [-2.998, 5.193, 0.0], [0.0, 0.0, 51.84]], "symbols": "O Cu Cu Cu Cu O O Cu Cu Cu Cu O O Cu Cu Cu Cu O O Cu Cu Cu Cu O O Cu Cu Cu Cu O O Cu Cu Cu Cu O O Cu Cu Cu Cu O O Cu Cu Cu Cu O O Cu Cu Cu Cu O Al Ti C Ti C Ti Al Ti C Ti C Ti Al Ti C Ti C Ti Al Ti C Ti C Ti Al Ti C Ti C Ti Al Ti C Ti C Ti Al Ti C Ti C Ti Al Ti C Ti C Ti", "substrate_atoms": 54, "positions_from_the_learned_potential_A": [[3.0, 1.24, 6.65], [0.07, 2.38, 7.53], [4.49, 0.47, 7.32], [1.52, 0.44, 7.3], [2.97, 2.92, 7.31], [3.0, 4.71, 7.8], [-0.02, 3.45, 9.09], [3.0, 4.97, 9.64], [1.47, 2.62, 9.77], [-1.5, 2.6, 9.76], [-0.01, 5.18, 9.67], [2.99, 1.71, 10.28], [0.0, 0.0, 11.48], [3.0, 1.73, 12.09], [-1.5, 4.33, 12.09], [1.5, 4.33, 12.09], [-0.0, 1.73, 12.09], [-0.0, 3.46, 12.7], [3.0, 1.73, 13.93], [-0.0, 3.46, 14.54], [4.5, 0.87, 14.54], [1.5, 0.87, 14.54], [3.0, 3.46, 14.54], [0.0, 0.0, 15.15], [0.0, 3.46, 16.37], [0.0, 0.0, 16.99], [1.5, 2.6, 16.99], [-1.5, 2.6, 16.99], [3.0, -0.0, 16.99], [3.0, 1.73, 17.6], [0.0, 0.0, 18.82], [3.0, 1.73, 19.43], [-1.5, 4.33, 19.43], [1.5, 4.33, 19.43], [0.0, 1.73, 19.43], [0.0, 3.46, 20.05], [3.0, 1.73, 21.27], [0.0, 3.46, 21.88], [4.5, 0.87, 21.88], [1.5, 0.87, 21.88], [3.0, 3.46, 21.88], [-0.0, 0.0, 22.48], [0.04, 3.43, 23.71], [2.93, 5.1, 24.38], [1.58, 2.6, 24.24], [-1.44, 2.57, 24.34], [0.08, 5.14, 24.33], [3.06, 1.69, 24.82], [3.99, 1.06, 27.52], [2.19, 1.72, 26.59], [-1.72, 4.53, 26.25], [1.93, 4.1, 26.4], [-0.16, 1.37, 26.29], [-0.56, 3.64, 27.52], [-0.59, 3.66, 45.19], [0.91, 2.8, 42.93], [-0.59, 1.93, 41.82], [-0.59, 3.66, 40.52], [0.91, 2.8, 39.22], [-0.59, 1.93, 38.12], [-0.59, 3.66, 35.82], [-0.59, 1.93, 33.52], [0.91, 2.8, 32.43], [-0.6, 3.67, 31.12], [-0.59, 1.93, 29.83], [0.86, 2.82, 28.67], [2.41, 3.66, 45.19], [3.91, 2.8, 42.93], [2.41, 1.93, 41.82], [2.41, 3.66, 40.52], [3.91, 2.8, 39.22], [2.41, 1.93, 38.12], [2.41, 3.66, 35.82], [2.41, 1.93, 33.52], [3.91, 2.8, 32.43], [2.42, 3.66, 31.11], [2.41, 1.93, 29.83], [3.93, 2.78, 28.64], [0.91, 1.06, 45.19], [2.41, 0.2, 42.93], [-2.09, 4.53, 41.82], [0.91, 1.07, 40.52], [2.41, 0.2, 39.22], [-2.09, 4.53, 38.12], [0.91, 1.07, 35.82], [-2.09, 4.53, 33.52], [2.41, 0.2, 32.43], [0.92, 1.07, 31.11], [-2.09, 4.53, 29.81], [2.46, 0.18, 28.68], [3.91, 1.06, 45.19], [5.41, 0.2, 42.93], [0.91, 4.53, 41.82], [3.91, 1.07, 40.52], [5.41, 0.2, 39.22], [0.91, 4.53, 38.12], [3.91, 1.07, 35.82], [0.91, 4.53, 33.52], [5.41, 0.2, 32.43], [3.9, 1.08, 31.13], [0.92, 4.53, 29.83], [5.36, 0.23, 28.71]], "relaxed_positions_A": [[3.0, 1.24, 6.65], [0.07, 2.38, 7.53], [4.49, 0.47, 7.32], [1.52, 0.44, 7.3], [2.97, 2.92, 7.31], [3.0, 4.71, 7.8], [-0.02, 3.45, 9.09], [3.0, 4.97, 9.64], [1.47, 2.62, 9.77], [-1.5, 2.6, 9.76], [-0.01, 5.18, 9.67], [2.99, 1.71, 10.28], [0.0, 0.0, 11.48], [3.0, 1.73, 12.09], [-1.5, 4.33, 12.09], [1.5, 4.33, 12.09], [0.0, 1.73, 12.09], [0.0, 3.46, 12.7], [3.0, 1.73, 13.93], [0.0, 3.46, 14.54], [4.5, 0.87, 14.54], [1.5, 0.87, 14.54], [3.0, 3.46, 14.54], [0.0, 0.0, 15.15], [0.0, 3.46, 16.37], [0.0, 0.0, 16.99], [1.5, 2.6, 16.99], [-1.5, 2.6, 16.99], [3.0, 0.0, 16.99], [3.0, 1.73, 17.6], [0.0, 0.0, 18.82], [3.0, 1.73, 19.43], [-1.5, 4.33, 19.43], [1.5, 4.33, 19.43], [0.0, 1.73, 19.43], [0.0, 3.46, 20.05], [3.0, 1.73, 21.27], [0.0, 3.46, 21.88], [4.5, 0.87, 21.88], [1.5, 0.87, 21.88], [3.0, 3.46, 21.88], [0.0, 0.0, 22.49], [0.03, 3.41, 23.71], [2.88, 5.02, 24.39], [1.55, 2.56, 24.28], [-1.45, 2.58, 24.37], [0.08, 5.1, 24.38], [3.06, 1.66, 24.83], [3.97, 1.08, 27.54], [2.19, 1.7, 26.63], [-1.73, 4.53, 26.29], [1.93, 4.07, 26.41], [-0.13, 1.3, 26.3], [-0.56, 3.67, 27.54], [-0.6, 3.68, 45.2], [0.9, 2.82, 42.95], [-0.6, 1.95, 41.83], [-0.6, 3.69, 40.54], [0.9, 2.82, 39.24], [-0.6, 1.96, 38.13], [-0.6, 3.69, 35.83], [-0.6, 1.96, 33.53], [0.9, 2.82, 32.43], [-0.6, 3.69, 31.14], [-0.6, 1.96, 29.85], [0.85, 2.84, 28.7], [2.4, 3.68, 45.2], [3.9, 2.82, 42.95], [2.4, 1.95, 41.83], [2.4, 3.69, 40.54], [3.9, 2.82, 39.24], [2.4, 1.96, 38.13], [2.4, 3.69, 35.83], [2.4, 1.96, 33.53], [3.9, 2.82, 32.43], [2.41, 3.68, 31.12], [2.4, 1.95, 29.84], [3.92, 2.8, 28.67], [0.9, 1.09, 45.2], [2.4, 0.22, 42.95], [-2.1, 4.55, 41.83], [0.9, 1.09, 40.54], [2.4, 0.22, 39.24], [-2.1, 4.55, 38.13], [0.9, 1.09, 35.83], [-2.1, 4.55, 33.53], [2.4, 0.23, 32.43], [0.91, 1.09, 31.12], [-2.09, 4.55, 29.82], [2.44, 0.2, 28.72], [3.9, 1.09, 45.2], [5.4, 0.22, 42.95], [0.9, 4.55, 41.83], [3.9, 1.09, 40.54], [5.4, 0.22, 39.24], [0.9, 4.55, 38.13], [3.9, 1.09, 35.83], [0.9, 4.55, 33.53], [5.4, 0.22, 32.43], [3.89, 1.1, 31.14], [0.91, 4.55, 29.85], [5.36, 0.24, 28.71]], "largest_force_eV_per_A": 0.032}, "notes_on_the_results": {"warnings": ["The joined cell has rearranged, moving an atom of O in Cu₂O by 2.7 Å, and another search could end elsewhere.", "The crystals have begun to react or mix, and the values include that. These atoms have lost at least half of their shortest bonds to their own crystal, and are bonded to the other: 2 O of Cu₂O (from Cu to Ti) and 3 Cu of Cu₂O (from O to Ti).", "Alone, the slab of Cu₂O has rearranged, moving an atom of Cu by 1.2 Å. Its bare levels are that slab's, and the work is measured against it."]}, "run_times": ["structure search with the learned potential PET-MAD and D3 (102 atoms): 235 s on 16 vCPUs (AMD EPYC).", "r²SCAN+rVV10 potentials and edges of a bulk crystal in our DFT code (6 atoms): 6 s on 16 vCPUs (AMD EPYC).", "HSE06 band edges of a bulk crystal in our DFT code (6 atoms): 9 s on 16 vCPUs (AMD EPYC).", "r²SCAN+rVV10 relaxation of a slab in our DFT code, 3 runs (48 to 102 atoms): 93 to 549 s each on 16 vCPUs (AMD EPYC, Intel Xeon).", "r²SCAN+rVV10 single point of a slab in our DFT code, 3 runs (48 to 102 atoms): 42 to 457 s each on 16 vCPUs (AMD EPYC, Intel Xeon)."]}